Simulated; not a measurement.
{"formula": "La4RuAu3", "space_group": "Pm", "property": "plasma frequency and Fermi velocity", "method": {"name": "r²SCAN", "program": "The DFT code and BoltzTraP2 26.3.1", "known_error": "In our tests on 28 metals, its plasma frequencies missed the measured ones by 13% in the median and were mostly too high, most of all in the magnets Fe and FeSn, at 1.7 and 2.6 times the measured."}, "notes": ["BoltzTraP2 interpolated the bands from 1995 irreducible k-points. The sums over the Fermi surface are at 300 K, without spin–orbit coupling. The plasma frequency is Drude's, unscreened. All electrons are taken to have one mean free path λ, which isn't calculated. Correlations that make electrons heavier are left out."], "values": {"plasma_frequency_eV": 2.68, "rms_fermi_velocity_1e5_m_per_s": 3.14, "resistivity_times_mean_free_path_1e-16_ohm_m2": 23.1, "lowest_plasma_frequency_eV": 2.44, "highest_plasma_frequency_eV": 2.92, "resistivity_times_mean_free_path_along_best_axis_1e-16_ohm_m2": 19.7, "resistivity_times_mean_free_path_along_worst_axis_1e-16_ohm_m2": 27.2}, "structure": {"cell": {"a": 5.834, "b": 4.782, "c": 7.696, "beta": 92.89}, "sites": [["La", "1a", 0, 0, 0], ["La", "1a", 0.2498, 0, 0.5225], ["La", "1b", 0.5003, 0.5, 0.8651], ["La", "1b", 0.7194, 0.5, 0.3887], ["Ru", "1a", 0.6366, 0, 0.6453], ["Au", "1a", 0.5164, 0, 0.1508], ["Au", "1b", -0.0076, 0.5, 0.7376], ["Au", "1b", 0.2104, 0.5, 0.2261]], "relaxed_in": "r²SCAN", "starting_structure": "a guess, made by putting other elements into another crystal's structure, and relaxing or resizing it with learned potentials"}, "ground_state": {"method": "r²SCAN", "program": "dft", "energy_above_hull_meV_per_atom": 0, "magnetic_order": "none"}, "notes_on_the_results": {"notes": ["The plasma frequency is 2.92 eV at 5° from [10−1], 2.67 at 21° from [101] and 2.44 along b, with a root mean square of 2.68. On their own k-mesh, these sums have 0.75 states per eV and atom at the Fermi level.", "The resistivity times λ is 19.7 × 10⁻¹⁶ Ω m² at 2° from [10−1], 23.5 at 13° from [101] and 27.2 along b, with a harmonic mean of 23.1."]}, "run_times": {"this_property": ["r²SCAN single point with band energies, 8 runs (8 atoms, 200 k-points): from 14 s (bands at 104 k-points) to 45 s (bands at 998 k-points) on 16 vCPUs (AMD EPYC), summing to 4.5 min.", "BoltzTraP2, band interpolation and Boltzmann transport, 4 runs (8 atoms, 5 bands): from 3 s (104 irreducible k-points) to 15 s (1,995 irreducible k-points) on 4 vCPUs (AMD EPYC), summing to 26 s.", "Together these used 74 vCPU-minutes."]}}